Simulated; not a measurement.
{"property": "cleavage with guests", "host": "MoSi2", "host_structure": "C11b", "plane": "(0 0 1)", "guest": "Ga on Si sites", "coverage": "2.44 per nm², which is 1 in 4 of the plane's own cells", "series": ["The cleavage of C11b MoSi2 on (0 0 1), with guests on Si sites, 1 in 4 cells", "The cleavage of C11b MoSi2 on (0 0 1), with Ga on Si sites"], "definition": "The guests lie in an ordered sheet at the cut. The work of separation is the energy to part the crystal at a cut, per unit area, and so is the sum of the two new faces' energies. The rigid one moves the two sides apart with no atom relaxed, and the traction is its slope with the opening. The relaxed work's change for each guest is the guest's energy on the new face less that in the crystal, which is the segregation energy in Rice and Wang's theory of embrittlement. A negative one weakens the crystal. The number of guests is fixed, as in a fast fracture, and every cell is neutral. The relaxed work takes them from their lowest form in the crystal to their lowest on a face, and the rigid one parts the crystal as it has relaxed around them. The rigid values are those of one cut. The cut one layer further along, or one that leaves the guests on the other half, can be weaker. Other defects of the same atoms in the crystal, such as an interstitial guest beside a vacancy, weren't searched, and may be lower. The z axis is the plane's normal, so a slab's upper face is (0 0 1).", "method": "r²SCAN in VASP 6.6.1 (a patched build), on 36 sites that are 11.7 Å thick, in a cell of 6.40 × 6.40 Å, with about 12.5 Å of vacuum once they're apart. The learned potential PET-MAD ranked the plane's cuts, of which r²SCAN's lowest was taken, and searched the clean faces for a reconstruction in this cell. It then relaxed the guest from the faces' outermost Si sites, and from each sort of Si site in the crystal, in 22 relaxations. r²SCAN relaxed the lowest forms, and every value and structure here is DFT's. In the crystal the plane's lattice and the cell's lean were held, and its height relaxed on the coarser mesh, so the traction at no opening isn't quite zero. The guest was given no moment of its own in its relaxations. In the guest's relaxations, the host's own atoms were given moments only on a face whose clean form has some. Proposed forms in which a layer peels off were left out, since in a metastable crystal they begin another phase. So were clean faces on which the search's heat or hard shakes had put an atom on another element's site, or sunk one metal below another, which takes diffusion. The slab's middle, with 12 of its atoms, was held as in the crystal. The rest was relaxed on 16 k-points, and the energy is on 49 k-points, with Methfessel–Paxton smearing of 0.2 eV and, where its faces differ, a dipole correction. A relaxation had that only if the slab has a gap and its two vacuum levels differ by over 1 eV. The closed cell has the same points in the plane, and its cut was opened by lengthening its third vector, with fewer points along that as it opens, which can move the curve's tail by up to 3% of the work. All values are from plane waves to 600 eV and the PAW datasets Mo_sv_GW, Si and Ga_h. Stresses were corrected for the basis's Pulay stress. Moments, parallel on each face, were tried on any d elements among the atoms that lose bonds. A magnetic state is given if it's over 4 meV lower, so where moments are just setting in, a traction can be too high by a few per cent of the peak. PBEsol, RPBE and r²SCAN+rVV10 repeated the key energies, and the traction at r²SCAN's peak, as single points on its structures, strained to their own lattices, but for r²SCAN+rVV10, which is on r²SCAN's. The other functionals had the starting moments of r²SCAN's magnetic states, and tried no others. Bader's charges are from critic2. Neighbours are listed out to 3.14 Å, or to 1.22 times the nearest one's distance if that is more, and gaps are those on the k-mesh. There is no spin–orbit coupling, zero-point motion or temperature.", "known_errors": "Values of this sort haven't been checked against measurements. In a few tests, a finer k-mesh, a thicker slab or single points in a second code, our DFT code, moved a guest's change in the relaxed work by about 0.01 eV, or under 1% of its cell's work. A harder search of 9 random cases moved none by over 0.01 eV. Those forms are included, but a face, or a guest on a site, may have a lower one too. The changes in the rigid work and the traction depend far more on the guest's form, and on how it lies to the cut: with N in AlN, two equally low forms give the first as 0.0 and −1.0 eV. ", "doubts": ["Some of these results are doubtful; see the notes after them."], "change_in_the_relaxed_work_eV_per_guest": {"r2SCAN": -0.65, "PBEsol": -0.69, "RPBE": -0.73, "r2SCAN+rVV10": -0.64}, "agreement_on_that_change": "The methods agree on the sign. They span 0.09 eV, or 13% of their mean size.", "change_in_the_relaxed_work_percent": {"r2SCAN": -5.2, "PBEsol": -5.1, "RPBE": -6.5, "r2SCAN+rVV10": -4.6}, "change_in_the_rigid_work_eV_per_guest": {"r2SCAN": -0.56, "PBEsol": -0.6, "RPBE": -0.65, "r2SCAN+rVV10": -0.55}, "change_in_the_peak_traction_percent": {"r2SCAN": -6.4, "PBEsol": -6.7, "RPBE": -7.8, "r2SCAN+rVV10": -6.1}, "agreement_on_the_traction's_change": "The methods agree on the sign. They span 1.7 percentage points, or 25% of their mean size.", "relaxed_work_of_separation_J_per_m2": {"with_guests": {"r2SCAN": 4.67, "PBEsol": 5.0, "RPBE": 4.06, "r2SCAN+rVV10": 5.22}, "clean": {"r2SCAN": 4.93, "PBEsol": 5.27, "RPBE": 4.35, "r2SCAN+rVV10": 5.48}}, "peak_traction_GPa": {"with_guests": {"r2SCAN": 33.1, "PBEsol": 33.5, "RPBE": 29.7, "r2SCAN+rVV10": 34.1}, "clean": {"r2SCAN": 35.4, "PBEsol": 35.8, "RPBE": 32.2, "r2SCAN+rVV10": 36.3}}, "cut": {"bonds_broken_in_the_cell": "8 Mo–Si of 2.62 Å, 16 Si–Si of 2.63 Å", "outermost_atoms": "4 Si on both faces", "gap_between_its_atomic_planes_ang": 1.33}, "perfect_crystal_r2SCAN": {"space_group": "I4/mmm (139)", "conventional_cell_to_which_the_indices_refer": {"a_ang": 3.202, "c_ang": 7.817}, "atoms": [{"element": "Si", "neighbours_ang": "1 Si at 2.575, 4 Mo at 2.605, 1 Mo at 2.621, 4 Si at 2.628", "bader_charge_e": -0.05}, {"element": "Mo", "neighbours_ang": "8 Si at 2.605, 2 Si at 2.621", "bader_charge_e": 0.09}]}, "guest_in_the_crystal_r2SCAN": {"distance_from_the_cut's_middle_ang": 0.64, "neighbours_ang": "1 Si at 2.606, 4 Si at 2.621, 1 Mo at 2.646, 4 Mo at 2.661", "bader_charge_e": 0.12, "expansion_along_the_normal_ang": 0.05, "starts_on_the_coarser_mesh": [{"start": "one of the search's", "ended": "as the one given"}], "structure": {"cell_ang": [[6.404, 0.0, 0.0], [0.0, 6.404, 0.0], [-1.601, -1.601, 11.781]], "atoms_ang": ["Si 0.003 0.003 0.675", "Mo 1.601 -1.601 1.971", "Si -0.001 -0.001 3.262", "Si 1.600 -1.601 4.598", "Mo 3.201 -3.203 5.894", "Si 1.601 -1.601 7.183", "Si 3.202 -3.202 8.536", "Mo 4.824 -4.824 9.793", "Si 0.003 3.199 0.675", "Mo 1.601 1.601 1.971", "Si -0.001 3.204 3.263", "Si 1.600 1.600 4.599", "Mo 3.201 0.001 5.885", "Si 1.601 1.601 7.184", "Si 3.202 0.000 8.514", "Mo 4.824 -1.580 9.793", "Si 3.202 0.000 11.106", "Si 3.199 0.003 0.675", "Mo 4.803 -1.601 2.008", "Si 3.204 -0.001 3.263", "Si 4.803 -1.601 4.601", "Mo 6.405 -3.203 5.885", "Si 4.803 -1.601 7.183", "Si 6.404 -3.202 8.514", "Mo 7.984 -4.824 9.793", "Si 6.404 -3.202 11.106", "Si 3.199 3.199 0.675", "Mo 4.803 1.601 1.971", "Si 3.204 3.204 3.264", "Si 4.803 1.600 4.598", "Mo 6.405 0.001 5.883", "Si 4.803 1.601 7.183", "Si 6.404 0.000 8.508", "Mo 7.984 -1.580 9.793", "Si 6.405 0.000 11.111", "Ga 3.202 -3.202 11.142"]}}, "guest_on_a_face_r2SCAN": {"face": "upper", "height_over_the_host's_outermost_atom_ang": 0.18, "neighbours_ang": "1 Si at 2.662, 4 Mo at 2.678, 4 Si at 3.212", "bader_charge_e": 0.1, "work_function_eV": {"upper_face": 4.4, "lower_face": 4.61}, "starts_on_the_coarser_mesh": [{"start": "one of the search's", "ended": "as the one given"}], "structure": {"cell_ang": [[6.404, 0.0, 0.0], [0.0, 6.404, 0.0], [0.0, 0.0, 22.9]], "atoms_ang": ["Si 0.001 0.000 6.362", "Mo 1.602 -1.601 7.568", "Si 0.001 0.000 8.852", "Si 1.602 -1.601 10.159", "Mo 3.203 -3.202 11.446", "Si 1.602 -1.601 12.734", "Si 3.203 -3.202 14.072", "Mo 4.813 -4.813 15.324", "Si 0.001 3.202 6.363", "Mo 1.602 1.600 7.568", "Si 0.001 3.202 8.850", "Si 1.602 1.601 10.159", "Mo 3.203 0.000 11.446", "Si 1.602 1.601 12.734", "Si 3.203 0.000 14.034", "Mo 4.813 -1.592 15.324", "Si 3.203 0.000 16.481", "Si 3.203 0.000 6.363", "Mo 4.804 -1.601 7.568", "Si 3.203 0.000 8.850", "Si 4.804 -1.601 10.159", "Mo 6.405 -3.202 11.446", "Si 4.804 -1.601 12.734", "Si 6.405 -3.202 14.034", "Mo 7.997 -4.813 15.324", "Si 6.405 -3.202 16.481", "Si 3.203 3.202 6.364", "Mo 4.804 1.600 7.568", "Si 3.203 3.202 8.852", "Si 4.804 1.601 10.159", "Mo 6.405 0.000 11.446", "Si 4.804 1.601 12.734", "Si 6.405 0.000 14.059", "Mo 7.997 -1.592 15.324", "Si 6.405 0.000 16.551", "Ga 3.203 -3.202 16.734"]}}, "clean_slab_r2SCAN": {"work_function_eV": 4.6, "largest_move_from_the_crystal's_sites_ang": 0.11}, "rigid_opening_with_guests_r2SCAN": {"columns": ["opening_ang", "energy_J_per_m2", "traction_GPa", "largest_moment_muB"], "rows": ["0 | 0.0 | -0.22 | –", "0.25 | 0.365 | 25.1 | –", "0.45 | 0.949 | 32.0 | –", "0.59 | 1.406 | 33.1 | –", "0.65 | 1.603 | 32.9 | –", "0.9 | 2.395 | 29.9 | –", "1.4 | 3.605 | 18.3 | –", "2.2 | 4.445 | 5.38 | –", "apart | 4.82 | – | 0.07"]}, "rigid_opening_clean_r2SCAN": {"columns": ["opening_ang", "energy_J_per_m2", "traction_GPa"], "rows": ["0 | 0.0 | 0.0", "0.25 | 0.401 | 27.4", "0.45 | 1.034 | 34.5", "0.58 | 1.489 | 35.4", "0.65 | 1.736 | 35.1", "0.9 | 2.577 | 31.8", "1.4 | 3.857 | 18.7", "2.2 | 4.687 | 5.09", "apart | 5.039 | –"]}, "notes_on_the_results": {"doubts": ["From either of two starts, a single point for PBEsol's value kept under half the moments of the state that it repeats, so it may be another magnetic state's.", "From either of two starts, a single point for RPBE's value kept under half the moments of the state that it repeats, so it may be another magnetic state's."]}, "run_times": ["r²SCAN relaxation of the crystal, in VASP (3 atoms): 440 s on 16 vCPUs (AMD EPYC).", "a search of cuts and their faces on the learned potential PET-MAD (9 atoms): 59 s on 16 vCPUs (Intel Xeon).", "r²SCAN relaxation of a slab, in VASP (9 atoms): 159 s on 16 vCPUs (Intel Xeon).", "r²SCAN trial of moments, in VASP (9 atoms): 284 s on 16 vCPUs (AMD EPYC).", "r²SCAN relaxation of a slab, from a shake, in VASP (9 atoms): 330 s on 16 vCPUs (AMD EPYC).", "a search of faces in a wider cell on the learned potential PET-MAD (36 atoms): 459 s on 16 vCPUs (AMD EPYC).", "r²SCAN relaxation of a slab, in VASP, 2 runs (36 atoms): 299 to 583 s each on 32 vCPUs (AMD EPYC).", "r²SCAN trial of moments, in VASP (36 atoms): 1,728 s on 32 vCPUs (AMD EPYC).", "r²SCAN relaxation of a slab, from a shake, in VASP (36 atoms): 1,895 s on 32 vCPUs (AMD EPYC).", "a search of a guest's sites on the learned potential PET-MAD (36 atoms): 63 s on 16 vCPUs (Intel Xeon).", "r²SCAN single point of the closed cell, in VASP, 3 runs (36 atoms): 225 to 1,076 s each on 32 vCPUs (AMD EPYC, Intel Xeon).", "r²SCAN single point of a slab, in VASP, 4 runs (36 atoms): 482 to 3,844 s each on 32 vCPUs (AMD EPYC, Intel Xeon).", "r²SCAN single point of a partly opened cut, in VASP, 14 runs (36 atoms): 621 to 5,948 s each on 32 vCPUs (AMD EPYC, Intel Xeon).", "PBEsol relaxation of the crystal, in VASP (3 atoms): 74 s on 16 vCPUs (AMD EPYC).", "PBEsol single point of the closed cell, in VASP, 2 runs (36 atoms): 272 to 348 s each on 32 vCPUs (AMD EPYC).", "PBEsol single point of a slab, in VASP, 5 runs (36 atoms): 273 to 1,816 s each on 32 vCPUs (AMD EPYC, Intel Xeon).", "PBEsol single point of a partly opened cut, in VASP, 2 runs (36 atoms): 374 to 499 s each on 32 vCPUs (AMD EPYC).", "RPBE relaxation of the crystal, in VASP (3 atoms): 117 s on 16 vCPUs (AMD EPYC).", "RPBE single point of the closed cell, in VASP, 2 runs (36 atoms): 337 to 868 s each on 32 vCPUs (AMD EPYC).", "RPBE single point of a slab, in VASP, 5 runs (36 atoms): 384 to 1,624 s each on 32 vCPUs (AMD EPYC).", "RPBE single point of a partly opened cut, in VASP, 2 runs (36 atoms): 355 to 376 s each on 32 vCPUs (Intel Xeon).", "r²SCAN+rVV10 single point of the closed cell, in VASP, 2 runs (36 atoms): 371 to 757 s each on 32 vCPUs (AMD EPYC, Intel Xeon).", "r²SCAN+rVV10 single point of a slab, in VASP, 5 runs (36 atoms): 496 to 3,510 s each on 32 vCPUs (AMD EPYC).", "r²SCAN+rVV10 single point of a partly opened cut, in VASP, 2 runs (36 atoms): 942 to 1,424 s each on 32 vCPUs (AMD EPYC, Intel Xeon).", "r²SCAN relaxation of the crystal with its guest, in VASP (36 atoms): 1,031 s on 32 vCPUs (AMD EPYC)."]}